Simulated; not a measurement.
{"series": "Adsorption of HCl on NHx-ended silicon nitride, beyond DFT", "what_changes": "its form and face", "about": "These values are gathered from the members' own records, and the series may have further members that aren't given here. A pair of members is compared in the methods that have both. The methods disagree on it if two put it in opposite orders, each by more than any stated margin, and it's otherwise too close to tell if one is within that margin. Signs are counted likewise. A percentage is null where the mean size is within the margin. Agreement between methods doesn't show that they're right.", "quantities": [{"quantity": "adsorption energy, in eV", "methods_and_checks": ["Plane-wave PAW DFT, with one adsorbate in a periodic slab's cell. A learned potential proposed the poses, r²SCAN+rVV10 relaxed the best, and the other functionals took its lowest structure, which they relaxed again on metals and left as it was elsewhere, so another form may be lower in them. Each value is for the lowest structure found in which the adsorbate stays whole, counted from the clean slab and the free adsorbate, and is negative for binding. A member that reacted in every start, or in effect in its lowest structure, is missing. Reactions weren't searched for and no barrier was calculated, so a member with no remark on a lower product may be only metastable too. Members can also differ in their cell, as each one's coverage shows, and unlike surfaces in their slab's thickness and in how fully they're ended. The methods beyond DFT are single points on r²SCAN+rVV10's structures. The RPA takes the whole slab and PBEsol's orbitals, and rSE adds renormalised single excitations. A CCSD(T)-corrected value is RPA+rSE's on the slab, or failing that r²SCAN+rVV10's, plus CCSD(T)'s difference from it on a capped cluster."], "members": [{"member": "β-Si₃N₄(0001) with 6.0 NH₂ and 6.0 NH per nm²", "note": "0.7 per nm²; no bond to the surface; the search also met a lower product of a reaction, at -1.07 eV in r²SCAN+rVV10; in r²SCAN+rVV10 its class is unchecked against measurements; in CCSD(T) its class is unchecked against measurements", "CCSD(T)-corrected": -0.13, "RPA+rSE": -0.13, "RPA": -0.09, "r²SCAN+rVV10": -0.14, "rev-vdW-DF2": -0.13, "RPBE-D3": -0.15, "HSE06-D3": -0.16, "ωB97M-V": -0.14}, {"member": "β-Si₃N₄(10-10) with 4.5 NH₂ and 4.5 NH per nm²", "note": "0.8 per nm²; no bond to the surface; the search also met a lower product of a reaction, at -1.52 eV in r²SCAN+rVV10; in r²SCAN+rVV10 its class is unchecked against measurements; in CCSD(T) its class is unchecked against measurements", "CCSD(T)-corrected": -0.19, "RPA+rSE": -0.19, "RPA": -0.13, "r²SCAN+rVV10": -0.21, "rev-vdW-DF2": -0.21, "RPBE-D3": -0.22, "HSE06-D3": -0.25, "ωB97M-V": -0.22}, {"member": "amorphous Si₃N₄ with 4.3 NH₂ and 4.3 NH per nm²", "note": "0.9 per nm²; no bond to the surface; counted from a metastable form of the clean slab; the search also met a lower product of a reaction, at -1.41 eV in r²SCAN+rVV10; in r²SCAN+rVV10 its class is unchecked against measurements; in CCSD(T) its class is unchecked against measurements", "CCSD(T)-corrected": -0.22, "RPA+rSE": -0.23, "RPA": -0.17, "r²SCAN+rVV10": -0.24, "rev-vdW-DF2": -0.23, "RPBE-D3": -0.25, "HSE06-D3": -0.27, "ωB97M-V": -0.25}], "agreement": {"margin": 0.05, "all methods": {"on_each_member's_sign": {"agree": 3, "disagree": 0}, "on_each_pair's_order": {"agree": 1, "disagree": 0, "too_close_to_tell": 2}}, "RPA+rSE against CCSD(T)-corrected": {"on_each_member's_sign": {"agree": 3, "disagree": 0}, "on_each_pair's_order": {"agree": 2, "disagree": 0, "too_close_to_tell": 1}, "mean_difference": -0.00333, "mean_absolute_difference_as_percent_of_the_mean_size": 1.9, "mean_absolute_difference_in_changes_between_members_as_percent_of_their_mean_size": 11.1}, "RPA against CCSD(T)-corrected": {"on_each_member's_sign": {"agree": 3, "disagree": 0}, "on_each_pair's_order": {"agree": 1, "disagree": 0, "too_close_to_tell": 2}, "mean_difference": 0.05, "mean_absolute_difference_as_percent_of_the_mean_size": 27.8, "mean_absolute_difference_in_changes_between_members_as_percent_of_their_mean_size": 22.2}, "r²SCAN+rVV10 against CCSD(T)-corrected": {"on_each_member's_sign": {"agree": 3, "disagree": 0}, "on_each_pair's_order": {"agree": 2, "disagree": 0, "too_close_to_tell": 1}, "mean_difference": -0.0167, "mean_absolute_difference_as_percent_of_the_mean_size": 9.3, "mean_absolute_difference_in_changes_between_members_as_percent_of_their_mean_size": 11.1}, "rev-vdW-DF2 against CCSD(T)-corrected": {"on_each_member's_sign": {"agree": 3, "disagree": 0}, "on_each_pair's_order": {"agree": 2, "disagree": 0, "too_close_to_tell": 1}, "mean_difference": -0.01, "mean_absolute_difference_as_percent_of_the_mean_size": 5.6, "mean_absolute_difference_in_changes_between_members_as_percent_of_their_mean_size": 22.2}, "RPBE-D3 against CCSD(T)-corrected": {"on_each_member's_sign": {"agree": 3, "disagree": 0}, "on_each_pair's_order": {"agree": 2, "disagree": 0, "too_close_to_tell": 1}, "mean_difference": -0.0267, "mean_absolute_difference_as_percent_of_the_mean_size": 14.8, "mean_absolute_difference_in_changes_between_members_as_percent_of_their_mean_size": 11.1}, "HSE06-D3 against CCSD(T)-corrected": {"on_each_member's_sign": {"agree": 3, "disagree": 0}, "on_each_pair's_order": {"agree": 2, "disagree": 0, "too_close_to_tell": 1}, "mean_difference": -0.0467, "mean_absolute_difference_as_percent_of_the_mean_size": 25.9, "mean_absolute_difference_in_changes_between_members_as_percent_of_their_mean_size": 33.3}, "ωB97M-V against CCSD(T)-corrected": {"on_each_member's_sign": {"agree": 3, "disagree": 0}, "on_each_pair's_order": {"agree": 2, "disagree": 0, "too_close_to_tell": 1}, "mean_difference": -0.0233, "mean_absolute_difference_as_percent_of_the_mean_size": 13.0, "mean_absolute_difference_in_changes_between_members_as_percent_of_their_mean_size": 22.2}}}]}